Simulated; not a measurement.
{"property": "segregation of a dopant, solute or vacancy to a planar fault", "host": "InAs", "host_structure": "zinc-blende", "fault": "intrinsic stacking fault on (1 1 1)", "guest": "S on a site of As, at a charge of +1", "series": ["Guests on sites of As at the intrinsic stacking fault on (1 1 1) in zinc-blende InAs"], "definition": "A segregation energy is that of the cell with the guest at a site, less that with it at the reference, 13.7 Å from the fault's middle. A negative one means that the fault binds the guest. The cell has a uniform background of opposite charge, and no free carriers. The record is for this charge alone, which needn't be the stable one. The fault is polar: in r²SCAN an electron's potential energy steps by +0.029 eV across it, as the height rises towards the cation face. So a positive guest lies 0.029 eV higher anywhere below the fault, until free carriers screen the step. Its energies are shifted to count from the crystal on the other side, with the repeated cell's own field taken out. Every method takes r²SCAN's step, so they agree more than they otherwise would. ", "method": "r²SCAN in VASP 6.6.1, with plane waves and PAW, in a fixed periodic cell of 192 sites, in which the faults lie 28 Å apart and the guest 15.0 Å from its images. The learned potential PET-MAD, which knows no charge, relaxed 20 starts, with the guest or its neighbours pushed off each site. r²SCAN relaxed every atom, from each ideal site, shaken and without symmetry. It took the PAW files As, In and S, and our own optimiser moved the atoms. Any Bader charges are critic2's, on VASP's grid, and any moments are within the PAW spheres. The plane waves had a cutoff of 350 eV, with Gaussian smearing of 0.01 eV, and energies are taken to zero width. The k-mesh was 2×2×1, shifted off Γ. Each final structure was run with and without spin, unless it had closed shells and a gap of over 0.4 eV, and the lower state kept. HSE06 and PBEsol repeated the main sites as single points on r²SCAN's structures, at 350 and 350 eV. The structures were scaled by 0.999 for PBEsol, which brings the pure host to that functional's own volume. HSE06 began from r²SCAN's spin, at the one k-point (¼, ¼, ¼) and with a coarser grid for the orbitals, and its energies add r²SCAN's change from those to its own mesh and grid. There is no spin–orbit coupling, and no vibration or temperature. Neighbours are listed out to 3.24 Å, or to 1.22 times the nearest one's distance if that is more. The clean fault's and the perfect crystal's values are from smaller cells, with their own meshes and cutoffs. VASP's warning BRMIX is harmless where it comes from starting a charged cell with neutral atoms' densities.", "known_errors": "No segregation energy has been checked against a measurement. Wider or longer cells moved ten guests' energies by 0.003 eV (3%) on average, and at most by 0.019. A search with about three times the starts, and harder shakes, changed one of 32 cases drawn at random by over 0.01 eV: an interstitial H, by 0.08. None of those guests had a lone pair. Any checks and tests that are quoted were made in another program, our DFT code, on like cells. On 33 cases in semiconductors, the two programs' segregation energies differed on average by 0.005 eV (2%) in r²SCAN and 0.004 (2%) in HSE06, and at most by 0.04 of 1.5 eV.", "segregation_energy_on_the_site_nearest_the_fault's_middle_eV": {"r2SCAN": -0.002, "HSE06": -0.001, "PBEsol": -0.003}, "agreement": "Every method is within 0.01 of zero.", "lowest_site_near_the_fault": {"height_ang": 3.11, "segregation_energy_eV": {"r2SCAN": -0.009, "HSE06": -0.01, "PBEsol": -0.009}}, "sites": [{"height_ang": -0.44, "segregation_energy_eV": {"r2SCAN": -0.002, "HSE06": -0.001, "PBEsol": -0.003}, "r2SCAN": {"without_the_guest": {"stacking": "hexagonal", "neighbours_ang": "3 In at 2.656, 1 In at 2.663"}, "neighbours_ang": "3 In at 2.689, 1 In at 2.700", "move_off_the_site_ang": 0.0, "bader_charge_e": -0.9, "gap_on_a_mesh_that_misses_the_band_edges_eV": 1.23}}, {"height_ang": 3.11, "segregation_energy_eV": {"r2SCAN": -0.009, "HSE06": -0.01, "PBEsol": -0.009}, "r2SCAN": {"without_the_guest": {"stacking": "hexagonal", "neighbours_ang": "3 In at 2.654, 1 In at 2.662"}, "neighbours_ang": "3 In at 2.689, 1 In at 2.697", "move_off_the_site_ang": 0.01, "bader_charge_e": -0.9, "gap_on_a_mesh_that_misses_the_band_edges_eV": 1.23}}, {"height_ang": -3.99, "segregation_energy_eV": {"r2SCAN": 0.024}, "r2SCAN": {"without_the_guest": {"stacking": "cubic", "neighbours_ang": "4 In at 2.656"}, "neighbours_ang": "4 In at 2.691", "move_off_the_site_ang": 0.01, "bader_charge_e": -0.9, "gap_on_a_mesh_that_misses_the_band_edges_eV": 1.18}}, {"height_ang": -11.07, "segregation_energy_eV": {"r2SCAN": 0.029}, "r2SCAN": {"without_the_guest": {"stacking": "cubic", "neighbours_ang": "4 In at 2.654"}, "neighbours_ang": "4 In at 2.691", "move_off_the_site_ang": 0.01, "bader_charge_e": -0.9, "gap_on_a_mesh_that_misses_the_band_edges_eV": 1.14}}, {"height_ang": 13.72, "role": "the reference", "stands_at_eV": 0.0, "r2SCAN": {"without_the_guest": {"stacking": "cubic", "neighbours_ang": "4 In at 2.654"}, "neighbours_ang": "4 In at 2.691", "move_off_the_site_ang": 0.0, "bader_charge_e": -0.9, "gap_on_a_mesh_that_misses_the_band_edges_eV": 1.14}}], "clean_fault_r2SCAN": {"energy_mJ_per_m2": 27.8, "expansion_along_the_normal_ang": 0.015, "volume_for_each_site_ang3": 28.82}, "perfect_crystal_r2SCAN": {"space_group": "F-43m (216)", "unstrained_cell_to_which_the_indices_refer": {"a_ang": 6.131, "b_ang": 6.131, "c_ang": 6.131, "alpha": 90.0, "beta": 90.0, "gamma": 90.0}, "bulk_modulus_at_fixed_shape_and_sites_GPa": 59, "unstrained_gap_on_its_own_denser_mesh_eV": 0.04}, "structures_r2SCAN": {"about": "The atoms are those nearest the guest, in Å from it, with z along the fault's normal.", "cell_ang": [[13.006, -7.509, 0.0], [0.0, 15.018, 0.0], [0.0, 0.0, 28.333]], "at_a_height_of_-0.44_ang": ["S 0.000 0.000 0.000", "In 0.000 -2.534 0.894", "In 2.196 1.267 0.895", "In -2.197 1.268 0.896", "In 0.002 0.000 -2.700", "As 2.141 3.749 -0.014", "As 4.318 -0.021 -0.014", "As -2.177 -3.729 -0.014", "As -4.318 -0.021 -0.014", "As -2.142 3.750 -0.014", "As 2.177 -3.730 -0.015", "As 2.150 1.242 3.541", "As -0.002 -2.485 3.540", "As -2.172 1.255 -3.524", "As 0.001 -2.510 -3.524", "As -2.154 1.242 3.541", "As 2.175 1.255 -3.524", "In -0.001 0.000 4.464"], "at_the_reference": ["S 0.000 0.000 0.000", "In -0.002 0.002 -2.690", "In -2.197 -1.267 0.899", "In -0.002 2.536 0.899", "In 2.196 -1.268 0.900", "As 2.169 1.256 -3.514", "As -0.003 -2.507 -3.513", "As -0.002 2.476 3.537", "As 2.143 -1.238 3.537", "As 4.317 0.018 -0.010", "As -2.146 -1.238 3.537", "As -2.175 1.255 -3.513", "As 2.172 3.733 -0.010", "As 2.144 -3.749 -0.010", "As -2.148 -3.748 -0.010", "As -4.321 0.017 -0.009", "As -2.176 3.734 -0.009"]}, "run_times": ["r²SCAN relaxation of the perfect crystal, in VASP (2 atoms): 139 s on 16 vCPUs (AMD EPYC).", "r²SCAN relaxation of a fault, with single points of it and of the perfect crystal, in VASP, 2 runs (16 to 28 atoms): 176 to 426 s each on 32 vCPUs (AMD EPYC).", "a search of a guest's sites and forms on the learned potential PET-MAD (192 atoms): 51 s on 16 vCPUs (Intel Xeon).", "r²SCAN runs of the wide cell without a guest, in VASP, 2 runs (192 atoms): 900 to 2,440 s each on 32 vCPUs (AMD EPYC).", "r²SCAN relaxation and single point of a guest at one site, in VASP, 5 runs (192 atoms): 1,358 to 2,748 s each on 32 vCPUs (AMD EPYC).", "HSE06 single points on r²SCAN's structures, in VASP, 3 runs (192 atoms): 2,831 to 3,146 s each on 32 vCPUs (AMD EPYC).", "PBEsol search for the perfect crystal's volume, in VASP (2 atoms): 15 s on 16 vCPUs (AMD EPYC).", "PBEsol single points on r²SCAN's structures, in VASP, 3 runs (192 atoms): 238 to 352 s each on 32 vCPUs (Intel Xeon)."]}